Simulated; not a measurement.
{"material": "F-43m Li₂AgSb(110) on F-43m BP(110)", "family": "junctions of semiconductors and insulators", "design": {"substrate": "BP", "film": "Li2AgSb", "fit": 1}, "method": "One abrupt interface between two stoichiometric slabs in vacuum, at 0 K, with the film strained to the substrate. Indices are on the axes of each space group's standard setting. Each crystal was relaxed beforehand in r²SCAN+rVV10 in VASP. The learned potential PET-MAD ranked its faces and endings, and with D3 chose the arrangement, and but for magnetic metals and some other magnets set the film's thinning and inner displacements and each slab's far face, which DFT holds as they are. r²SCAN+rVV10 in our DFT code (PAW, 480 eV, dipole correction) relaxed up to 6 Å on each side of the interface, and the same atoms of each slab alone, for up to three pairs of endings. The values are those of the pair with the highest work of separation less the cost of its two cuts, which is the potential's less what the bare slabs gain in DFT. Band edges are those of the unstrained bulk crystals in HSE06, plus any spin–orbit shift from r²SCAN in VASP, lined up by the atoms' potentials in each slab's middle, and followed to the interface along any field there.", "check_against_measurements": {"summary": "The valence offsets were compared with published measurements on 103 pairs, whatever face was measured, and the conduction offsets on 40, many of them derived from measured gaps. They were 0.91 and 0.93 eV off (root mean square). Half of the valence offsets were within 0.38 eV, but 19 missed by over 1 eV, and the worst by 3.9 eV. Sorted afterwards, those with a face that is said to be made neutral by a partly filled plane, or with a warning of a field, did no better than predicting no change, and those with a gap of over 6 eV were about 1.2 eV off. The work and the dipole are unchecked. About a fifth of the library was added after this comparison: most of its magnets, ordered alloys and semimetals, every crystal of over 24 atoms, and those with Pr, Nd or a noble gas.", "properties": {"valence offset": {"bar": "missed, with a mean error in a change of 0.92 eV, against a bar of 0.35 and 1.76 for predicting no change", "least_change_taken_as_resolved": "0.95 eV"}, "conduction offset": {"bar": "missed, with a mean error in a change of 0.70 eV, against a bar of 0.35 and 1.42 for predicting no change", "least_change_taken_as_resolved": "0.95 eV"}}}, "known_limit": "Our DFT code often warns that a k-mesh, which is shifted off Γ, lacks the crystal's symmetry. For 107 bulk crystals with that warning, the HSE06 gaps were within 0.1 eV of VASP's. Its effect on the slabs is untested.", "warnings": ["Nothing tests how far the two crystals would react in time, or whether this interface could be grown. Other faces, endings or oxygen contents can give very different values."], "caution": "Some of these results are doubtful; see the notes after them.", "substrate": {"formula": "BP", "space_group": "F-43m", "lattice_lengths_A": [4.527, 4.527, 4.527], "face": "(110)", "cells_in_the_ending": 1, "outer_planes_before_relaxing": "BP, BP at 1.6 Å", "on_the_relaxed_bare_face": "each element's outermost atom lies at a depth of 0.0 Å for P and 0.5 Å for B", "hse06_gap_eV": 1.95, "r2scan_rvv10_gap_without_spin_orbit_coupling_eV": 1.38, "spin_orbit_coupling_included": false, "bare_ionisation_energy_eV": 6.09, "bare_electron_affinity_eV": 4.14}, "film": {"formula": "Li2AgSb", "space_group": "F-43m", "lattice_lengths_A": [6.583, 6.583, 6.583], "face": "(110)", "cells_in_the_ending": 1, "outer_planes_before_relaxing": "Li₂AgSb, Li₂AgSb at 2.3 Å", "on_the_relaxed_bare_face": "each element's outermost atom lies at a depth of 0.0 Å for Sb, 0.1 Å for Li and 0.5 Å for Ag", "note": "The lattice lengths are the unstrained crystal's, and the bare levels the strained film's.", "hse06_gap_eV": 0.67, "r2scan_rvv10_gap_without_spin_orbit_coupling_eV": 0.7, "spin_orbit_coupling_included": true, "bare_ionisation_energy_eV": 3.86, "bare_electron_affinity_eV": 3.2}, "fit": "1 cell of Li₂AgSb(110) on 2 of BP(110), with [1-10] along [001], in 29.0 Å² and 96 atoms; the film is strained by −2.8% and −2.8% in the plane and +1.6% along its normal", "values": {"valence_offset_eV": 1.1, "conduction_offset_eV": -0.18, "work_of_separation_J_per_m2": 1.16, "shortest_distance_across_A": 2.39, "interface_dipole_eV": -1.12, "alignment": "straddling (type I), with the lower conduction edge in Li₂AgSb and the higher valence edge in Li₂AgSb"}, "standard_errors": {}, "definitions": {"valence_offset_eV": "The film's valence edge less the substrate's.", "conduction_offset_eV": "The film's conduction edge less the substrate's.", "work_of_separation_J_per_m2": "The energy to part the interface into two relaxed slabs, with the film still strained.", "shortest_distance_across_A": "The shortest distance between an atom of the substrate and one of the film.", "interface_dipole_eV": "How far joining raises the film's levels against the substrate's, from where a common vacuum level puts them."}, "search": ["the learned potential PET-MAD, with D3's dispersion, relaxed 32 placings, and has a work of separation of 1.34 J/m² for this one", "BP ends, before relaxing and in one cell of its face, in BP, BP at 1.6 Å", "Li₂AgSb ends, before relaxing and in one cell of its face, in Li₂AgSb, Li₂AgSb at 2.3 Å"], "other_endings": [], "bonding": "shortest distance across 2.39 Å (Sb–B, the film's atom first); contacts within 1.17 times their covalent radii and 0.7 Å of both atoms' shortest: Sb–B 3.5 per nm² at 2.39 Å, Li–P 3.5 per nm² at 2.44 Å, Ag–P 3.5 per nm² at 2.50 Å", "structure": {"cell_A": [[0.0, 4.527, 0.0], [-6.402, 0.0, 0.0], [0.0, 0.0, 57.6]], "symbols": "B P B P B P B P B P B P B P B P B P B P B P B P B P B P B P B P B P B P B P B P B P B P B P B P B P B P B P B P Li Li Ag Sb Li Li Ag Sb Li Li Ag Sb Li Li Ag Sb Li Li Ag Sb Li Li Ag Sb Li Li Ag Sb Li Li Ag Sb Li Li Ag Sb Li Li Ag Sb", "substrate_atoms": 56, "positions_from_the_learned_potential_A": [[-1.6, 2.03, 6.99], [-3.2, 1.09, 6.52], [-3.2, 0.0, 8.23], [-1.6, 3.43, 8.26], [-1.6, 2.26, 9.87], [-3.2, 1.13, 9.86], [-3.2, 0.0, 11.46], [-1.6, 3.4, 11.46], [-1.6, 2.26, 13.06], [-3.2, 1.13, 13.06], [-3.2, 0.0, 14.66], [-1.6, 3.4, 14.66], [-1.6, 2.26, 16.26], [-3.2, 1.13, 16.26], [-3.2, 0.0, 17.86], [-1.6, 3.4, 17.86], [-1.6, 2.26, 19.46], [-3.2, 1.13, 19.46], [-3.2, 0.0, 21.06], [-1.6, 3.4, 21.06], [-1.6, 2.26, 22.66], [-3.2, 1.14, 22.65], [-3.2, 4.52, 24.24], [-1.6, 3.4, 24.26], [-1.6, 2.26, 25.85], [-3.2, 1.17, 25.83], [-3.19, 4.33, 27.1], [-1.62, 3.36, 27.52], [-4.8, 2.03, 6.99], [-6.4, 1.09, 6.52], [-6.4, 0.0, 8.23], [-4.8, 3.43, 8.26], [-4.8, 2.26, 9.87], [-6.4, 1.13, 9.86], [0.0, 0.0, 11.46], [-4.8, 3.4, 11.46], [-4.8, 2.26, 13.06], [0.0, 1.13, 13.06], [0.0, 0.0, 14.66], [-4.8, 3.4, 14.66], [-4.8, 2.26, 16.26], [0.0, 1.13, 16.26], [0.0, 0.0, 17.86], [-4.8, 3.4, 17.86], [-4.8, 2.26, 19.46], [0.0, 1.13, 19.46], [0.0, 0.0, 21.06], [-4.8, 3.4, 21.06], [-4.8, 2.26, 22.66], [-0.0, 1.13, 22.67], [-0.0, 0.0, 24.28], [-4.81, 3.39, 24.26], [-4.81, 2.24, 25.86], [-0.01, 1.14, 25.9], [-0.01, 4.47, 27.43], [-4.78, 3.4, 27.48], [-4.61, 0.65, 50.96], [-0.08, 2.92, 50.74], [-1.75, 0.65, 50.66], [-3.21, 2.91, 51.08], [-1.69, 2.91, 48.6], [-3.25, 0.65, 48.47], [-4.67, 2.91, 48.61], [-6.34, 0.65, 48.59], [-4.77, 0.65, 46.22], [-6.36, 2.91, 46.22], [-1.54, 0.65, 46.22], [-3.18, 2.91, 46.22], [-1.57, 2.91, 43.85], [-3.16, 0.65, 43.85], [-4.74, 2.91, 43.85], [-6.38, 0.65, 43.85], [-4.77, 0.65, 41.49], [-6.36, 2.91, 41.49], [-1.54, 0.65, 41.49], [-3.18, 2.91, 41.49], [-1.57, 2.91, 39.13], [-3.16, 0.65, 39.13], [-4.74, 2.91, 39.13], [-6.38, 0.65, 39.12], [-4.77, 0.65, 36.76], [-6.36, 2.91, 36.76], [-1.54, 0.65, 36.76], [-3.18, 2.91, 36.76], [-1.57, 2.91, 34.4], [-3.16, 0.65, 34.4], [-4.74, 2.91, 34.4], [-6.38, 0.65, 34.4], [-4.74, 0.63, 31.95], [-6.36, 2.91, 32.16], [-1.55, 0.63, 32.0], [-3.14, 2.9, 32.12], [-1.49, 2.97, 29.91], [-3.19, 0.76, 29.5], [-4.77, 2.96, 29.95], [-6.36, 0.75, 29.66]], "relaxed_positions_A": [[-1.6, 2.03, 6.99], [-3.2, 1.09, 6.52], [-3.2, 0.0, 8.23], [-1.6, 3.43, 8.26], [-1.6, 2.26, 9.87], [-3.2, 1.13, 9.86], [-3.2, 0.0, 11.46], [-1.6, 3.4, 11.46], [-1.6, 2.26, 13.06], [-3.2, 1.13, 13.06], [-3.2, 0.0, 14.66], [-1.6, 3.4, 14.66], [-1.6, 2.26, 16.26], [-3.2, 1.13, 16.26], [-3.2, 0.0, 17.86], [-1.6, 3.4, 17.86], [-1.6, 2.26, 19.46], [-3.2, 1.13, 19.46], [-3.2, 0.0, 21.06], [-1.6, 3.4, 21.06], [-1.59, 2.27, 22.66], [-3.2, 1.14, 22.66], [-3.2, 4.52, 24.24], [-1.59, 3.4, 24.27], [-1.59, 2.26, 25.85], [-3.19, 1.18, 25.84], [-3.18, 4.33, 27.11], [-1.6, 3.36, 27.52], [-4.8, 2.03, 6.99], [-6.4, 1.09, 6.52], [-6.4, 0.0, 8.23], [-4.8, 3.43, 8.26], [-4.8, 2.26, 9.87], [-6.4, 1.13, 9.86], [0.0, 0.0, 11.46], [-4.8, 3.4, 11.46], [-4.8, 2.26, 13.06], [0.0, 1.13, 13.06], [0.0, 0.0, 14.66], [-4.8, 3.4, 14.66], [-4.8, 2.26, 16.26], [0.0, 1.13, 16.26], [0.0, 0.0, 17.86], [-4.8, 3.4, 17.86], [-4.8, 2.26, 19.46], [0.0, 1.13, 19.46], [0.0, 0.0, 21.06], [-4.8, 3.4, 21.06], [-4.8, 2.27, 22.67], [0.0, 1.13, 22.67], [0.01, 0.01, 24.28], [-4.8, 3.4, 24.28], [-4.79, 2.26, 25.87], [0.0, 1.14, 25.91], [-0.0, 4.47, 27.44], [-4.77, 3.41, 27.51], [-4.63, 0.63, 51.01], [-0.1, 2.89, 50.79], [-1.77, 0.63, 50.7], [-3.24, 2.89, 51.13], [-1.71, 2.89, 48.65], [-3.28, 0.62, 48.51], [-4.7, 2.89, 48.65], [-6.37, 0.62, 48.64], [-4.8, 0.63, 46.26], [-6.39, 2.89, 46.26], [-1.57, 0.63, 46.26], [-3.2, 2.89, 46.26], [-1.59, 2.89, 43.9], [-3.19, 0.63, 43.9], [-4.77, 2.89, 43.9], [-6.4, 0.63, 43.9], [-4.8, 0.63, 41.54], [-6.39, 2.89, 41.54], [-1.57, 0.63, 41.54], [-3.2, 2.89, 41.54], [-1.59, 2.89, 39.17], [-3.19, 0.63, 39.17], [-4.77, 2.89, 39.17], [-6.4, 0.63, 39.17], [-4.8, 0.63, 36.81], [-6.39, 2.89, 36.81], [-1.57, 0.63, 36.81], [-3.2, 2.89, 36.81], [-1.59, 2.89, 34.45], [-3.19, 0.63, 34.45], [-4.77, 2.89, 34.45], [-6.4, 0.63, 34.45], [-4.77, 0.61, 32.01], [-6.39, 2.89, 32.17], [-1.6, 0.61, 32.07], [-3.18, 2.87, 32.15], [-1.53, 2.82, 29.89], [-3.23, 0.55, 29.61], [-4.81, 2.81, 29.94], [-6.4, 0.62, 29.73]], "largest_force_eV_per_A": 0.028}, "notes_on_the_results": {"warnings": ["The joined cell has next to no gap in r²SCAN, so the offsets depend on how the states there are filled."]}, "run_times": ["structure search with the learned potential PET-MAD and D3 (96 atoms): 233 s on 16 vCPUs (AMD EPYC).", "r²SCAN+rVV10 potentials and edges of a bulk crystal in our DFT code, 2 runs (2 to 4 atoms): 6 s each on 16 vCPUs (AMD EPYC, Intel Xeon).", "HSE06 band edges of a bulk crystal in our DFT code, 2 runs (2 to 4 atoms): 7 to 9 s each on 16 vCPUs (AMD EPYC, Intel Xeon).", "r²SCAN+rVV10 relaxation of a slab in our DFT code, 3 runs (40 to 96 atoms): 47 to 231 s each on 16 vCPUs (Intel Xeon).", "r²SCAN+rVV10 single point of a slab in our DFT code, 3 runs (40 to 96 atoms): 22 to 114 s each on 16 vCPUs (Intel Xeon)."]}